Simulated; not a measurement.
{"film": "amorphous In–Ga oxide (In:Ga = 1:2)", "defect": "one F in place of an O", "series": "F atoms in place of O in amorphous In–Ga oxide (In:Ga = 1:2), from site to site", "method": "Plane-wave PAW DFT in our DFT code, at the one k-point (¼, ¼, ¼) and at the film's own fixed lattice. r²SCAN found the structures, with the middle of a smooth cutoff at 330 eV in the searches and then at 540 eV. HSE06, DD-PBE0 and HISS are single points at those structures, at 510 eV. DD-PBE0 has 1/ε∞ = 0.284 of exact exchange, by the film's calculated ε∞, and HISS is a double range-separated hybrid. An even number of electrons was relaxed without spin, and then tested for a lower magnetic state in r²SCAN, but not in the hybrids. \"HSE06, relaxed\" is no single point, but has each structure converged again in HSE06. At each charge DFT relaxed starting structures about the site. Where a first round of those gave a form of the wanted sort, with an even number of electrons, a learned potential proposed more. The lowest form of that sort was taken, which needn't be the lowest in the cell. Where hops were searched, it then settled, step by step, into any lower minimum that it reaches with its charge kept, either over less than 0.2 eV or, if that minimum is no hop away, by a way no higher than its lowest hop. The film wasn't annealed about it. At +1 it's the ion F⁻ at the chosen O's site, or within 2.5 Å of it. At −1, r²SCAN searched for a form that traps two further electrons on metals, of which one lies within 4.2 Å of that site or of the ion. Where there is none, or the level (+1/−1) lies over the conduction edge, it's a shallow donor as far as this search shows, and any such trap is at most metastable. Its starts had the ion at or beside its site, so that form and level are for an ion that has had no time to diffuse away. Parting into a neutral vacancy and a distant ion is often lower, and is estimated apart, where both were calculated. That adds the vacancy's formation energy to that of the added ion that is its cell's lowest in r²SCAN, with no interaction or barrier. Charge 0 wasn't searched, since all three traps of one electron that we tested gave it to the band in a larger cell. A hop moves the defect by over 1.5 Å, or changes which anions are bonded to each other. It keeps its charge all the way, and in r²SCAN has a barrier back of at least 0.15 eV. Ways on which the charge leaves for a band weren't aimed at, and don't count. A move of under 2.5 Å counts only if the ion both loses a metal and gains one. Changing places with an O was hardly searched. A hop may only cross the void that it's in, and leaving that can take several times as much, so the lowest doesn't show how mobile it is. Its hops were aimed at places between the film's atoms. Most leave its own site vacant, though an O may move in. Those by way of a second vacancy, which may be far lower, weren't searched. A hop's barrier is r²SCAN's highest saddle over the start, with no zero-point energy or correction for images. Where it has several, those within 0.1 eV of that one were tested too, and some lower ones, as where its prefactor is large. Its rate adds the waiting time over any of them that lengthens the wait by a quarter or more in some method. An untested one may still be the slowest. A rate is along that one way, and counts no time in any minimum but the start. A hop's end may fall further. A single hop may be undone, so these aren't the activation energies of diffusion. Climbing-image nudged elastic bands (NEBs) ran towards the likeliest neighbouring minima. A saddle was sought at each hump, and any that converged was relaxed down both sides, until saddles, or NEBs with no hump, joined the two ends, or a few rounds had run. The lowest hops found are given, with each sort of end in turn. Rates are from harmonic transition-state theory with quantum modes and no thermal expansion, times Skodje and Truhlar's tunnelling factor for a parabolic barrier. A prefactor is one saddle's rate divided by exp(−barrier/kT), so it includes the zero-point energy, which the barrier leaves out. Every method's rate has r²SCAN's prefactor, in which any other mode within 15 cm⁻¹ of zero counts as 15. The modes are the whole cell's, at the lower cutoff. Structures and charges are r²SCAN's. A way that was still unjoined after a few rounds of NEBs was dropped, unless those put it under every joined hop, in which case more were run. In, Ga and Zn count as bonded to O, F or N within 2.65, 2.35 and 2.5 Å, and to Cl within 0.35 more. Two anions are bonded within 2.1 Å, or 2.3 with Cl. A metal's count of O leaves out an added O₂. Its bond to O is broken or made if it passes that length by 0.15 Å on both sides.", "film's_making": "The film is modelled by 8 cubic, periodic and stoichiometric cells of 180 atoms, with no surface and no hydrogen of their own. A learned potential cooled each from a melt, at 10 K/ps from 1,900 to 700 K, at no pressure. r²SCAN relaxed the cells to zero pressure, though a cube keeps a shear stress of about 1 GPa, and aged them: it put a vacancy (neutral, and +2) or a proton at each O, or a hydride beside each metal atom, relaxed, undid that and relaxed again, and kept any form that was over 0.04 eV lower with no O–O or metal–metal bond. A wider search can still find lower ones. A sputtered or ALD film isn't made so, and its structure may differ.", "known_errors": "At 14 sites of seven such defects in two compositions, r²SCAN's search was repeated with about twice the starts and paths. Two, of F and Cl in an O's place, found lower starts and hadn't ended. Of the others' 14 lowest barriers, eight stayed within 0.05 eV, and six fell, by 3 to 23%, so a lower hop is often missed. Converged again in cells four times as large, in r²SCAN at the lower cutoff, 13 barriers moved by 0.06 eV (root mean square; 4% of their mean), and one of them by about 20%. Another, which moves 26 atoms, didn't converge there. At the same structures, 94 r²SCAN barriers, none of them O₂'s, differed in VASP by 0.05 eV (root mean square; 4% of their mean), and the oxide ion's by 9%. Against the RPA at the same structures, 131 barriers of F, Cl, N₂ and the oxide ion differed by 8% in r²SCAN, 4% in HSE06, 5% in DD-PBE0 and 14% in HISS (root mean squares, over their mean of 1.3 eV). These defects' prefactors weren't tested, and nor was the harmonic approximation.", "lab_check": "We know of no measured barrier or rate that is surely this defect's, so these values are unchecked.", "cell": {"atoms": "In24 Ga48 O108", "side_Å": 13.18, "film's_density_g/cm³": 5.82}, "site": "cell 8, site 95 (In2Ga), an O that was chosen at random, apart from its cell's others", "charges": [{"charge": "+1", "start": {"it_is": "a fluoride ion", "its_anions": [{"atom": "F", "its_metals_(and_how_many_O_each_has)": "Ga at 1.83 Å (4 O)", "Bader_charge_e": -0.78}]}, "search": "18 relaxations at neighbouring places, 21 NEBs and 20 saddles, some of which may be the same", "hops": [{"hop": "F moves to another place", "its_move_Å": 4.17, "its_metals": {"kept": "none", "lost": "Ga", "gained": "InGa"}, "from_its_site_at_the_start_and_the_end_Å": [0.1, 4.1], "an_O_ends_within_1_Å_of_where_it_was": false, "saddles_on_the_way": 2, "film's_change": {"furthest_move": "F by 4.17 Å", "move_over_0.5_Å": "1 F, 3 O and 1 Ga", "bonds_broken": "3 In–O and 1 Ga–O", "bonds_made": "1 In–O and 1 Ga–O"}, "saddle": {"its_unstable_mode_moves_most": "F", "its_anions": [{"atom": "F", "its_metals_(and_how_many_O_each_has)": "Ga at 1.95 Å (4 O)", "Bader_charge_e": -0.81}], "atoms_within_3.5_Å_of_the_moving_F_xyz": "F 0.00 0.00 0.00; Ga -1.35 -1.35 0.39; Ga 0.52 1.65 -1.61; O 1.66 0.12 -1.93; O -0.49 -2.36 -1.11; O -1.43 -0.85 2.18; O -2.78 -0.39 -0.24; O 0.01 2.19 1.93; Ga 2.88 0.09 -0.56; O -0.91 2.66 -0.97; O 2.69 0.55 1.25; Ga 1.69 2.12 1.37; O 1.88 2.39 -0.53; In 0.80 -1.69 -2.54; In 2.00 -1.46 1.97; O 2.72 -1.74 -0.05; Ga -1.09 3.09 0.86", "imaginary_wavenumber_cm⁻¹": 109}, "end": {"it_is": "a fluoride ion", "its_anions": [{"atom": "F", "its_metals_(and_how_many_O_each_has)": "Ga at 1.91 Å (4 O), In at 2.12 Å (5 O)", "Bader_charge_e": -0.78}]}, "end_over_the_start_eV": {"r²SCAN": 1.41, "HSE06": 1.35, "DD-PBE0": 1.34, "HISS": 1.31, "HSE06, relaxed": 1.35}, "barrier_eV": {"r²SCAN": 2.01, "HSE06": 2.0, "DD-PBE0": 2.03, "HISS": 2.1, "HSE06, relaxed": 1.99}, "barrier's_range_across_methods": {"eV": 0.1, "percent_of_their_mean": 5}, "zero-point_change_eV": -0.02, "rates": {"100 °C": {"prefactor_THz": 61.0, "log10_of_the_rate_per_second": {"r²SCAN": -13.4, "HSE06": -13.3, "DD-PBE0": -13.6, "HISS": -14.5, "HSE06, relaxed": -13.1}, "range_in_decades": 1.4}, "250 °C": {"prefactor_THz": 61.0, "log10_of_the_rate_per_second": {"r²SCAN": -5.6, "HSE06": -5.5, "DD-PBE0": -5.7, "HISS": -6.4, "HSE06, relaxed": -5.4}, "range_in_decades": 1.0}, "400 °C": {"prefactor_THz": 61.0, "log10_of_the_rate_per_second": {"r²SCAN": -1.3, "HSE06": -1.2, "DD-PBE0": -1.4, "HISS": -1.9, "HSE06, relaxed": -1.1}, "range_in_decades": 0.8}}}], "barriers_of_the_other_hops_that_were_found,_in_r²SCAN_at_the_lower_cutoff_eV": [2.04, 2.75, 3.4, 3.49]}], "note_on_the_runs": "A run of rough relaxations has up to four, with the time of all and the steps of the longest.", "run_times": ["rough r²SCAN relaxations of a search, in our DFT code, 5 runs (180 atoms): 536 to 1,169 s each on 4 vCPUs (AMD EPYC, AMD EPYC 9755).", "rough r²SCAN bands, with their saddles and descents, in our DFT code, 21 runs (180 atoms): 233 to 4,522 s each on 4 vCPUs (AMD EPYC, AMD EPYC 9755, AMD EPYC 9845, Intel Xeon).", "r²SCAN saddle search and single point, in our DFT code (180 atoms): 392 s on 8 vCPUs (AMD EPYC 9755).", "single points in HSE06, DD-PBE0, HISS, with the search for lower states, in our DFT code, 2 runs (180 atoms): 52 to 56 s each on one H100.", "HSE06 saddle search and single point, in our DFT code (180 atoms): 31 s on one H100.", "r²SCAN relaxation and single point, in our DFT code (180 atoms): 276 s on 8 vCPUs (AMD EPYC 9755).", "HSE06 relaxation and single point, in our DFT code (180 atoms): 24 s on one H100.", "the whole cell's rough r²SCAN force constants, by finite differences, in our DFT code, 2 runs (180 atoms): 248 to 252 s each on one H100."]}